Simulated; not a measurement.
{"property": "local vibrational modes of a defect", "host": "silicon", "formula": "Si", "defect": "Ag on a site of Si paired with an interstitial H", "symbol": "Ag_Si–H_i", "charge": "-1", "space_group_of_the_host": "Fd-3m", "series": ["Local modes of an interstitial H paired with another defect, in silicon", "Local modes of Ag_Si–H_i in silicon, by charge", "Local modes of Ag_Si–H_i(-1) across hosts"], "method": "Every value is calculated by DFT, and not measured, in the plane-wave PAW program VASP 6.6.1, and is in the meta-GGA r²SCAN unless it's under another method's name. The cell has 216 sites, on the lattice of r²SCAN in our DFT code, with one mean-value k-point, a cutoff of 500 eV and the PAW files Ag_sv_GW, H_GW and Si. Its charge has a uniform background, and its forces no correction for that. Each run began with a rough one in PBEsol, from neutral atoms, whose mismatch in charge can set off a BRMIX warning there. The form and spin that it starts from were the lowest at this charge in HSE06, in a search of many sites, shapes and spins in our DFT code, on an earlier build, in which this charge is stable for some Fermi levels. That leaves out states whose carrier spreads into the host's bands. Such a search misses a lower form in about 4% of cases. r²SCAN relaxed that start, and moved the light atom (H#1) by ±0.02 Å along three axes. The other force constants began as the perfect supercell's in r²SCAN, with guessed springs for new bonds. Those that a local mode needs were then calculated, by further moves along it, until at least 95% of it lay along calculated moves. That analysis is by our own code. To compare methods, r²SCAN, the screened hybrid HSE06 and the GGAs PBEsol and RPBE were each set to relax the defect in a cell of 64 sites with one k-point, and to move it there along the highest of those modes, up to three (only the highest of a degenerate set), allowing for a small change in their shape. All keep that one lattice. Each method's own would change its values. A stretch's anharmonic levels solve Schrödinger's equation on r²SCAN's curve along that mode alone. That leaves out its coupling to bends, rotation and the neighbours' own motion, which matters most for H between two atoms or in a strong hydrogen bond. There is no dispersion term, spin–orbit coupling, temperature or zero-point expansion of the lattice.", "lab_check": "For modes of H, r²SCAN passed a check against 43 measured lines, mostly stretches, in Si, Ge, III–V and II–VI compounds and oxides. Taking the anharmonic fundamental where one is given, it was 3.3% off on average and 12% at worst, and its changes between defects in one host were 15% off, with the right sign in all 61 that were over 3%. Ten of those stretches have only a harmonic value, which was 5% too high on average. With the same anharmonic shifts, HSE06 was about 4% off (mostly too high), PBEsol 6% (mostly too low) and RPBE 3%. Over both H and heavier atoms, 45 isotope shifts were 4.6% off. Most of the measured lines were read in abstracts, reviews and tables, and no mode in a gap of the host's bands was among them.", "known_error": "In four defects in silicon, a 2×2×2 k-mesh changed the local modes in this cell by at most 1.3%. But it changed the two of H beside Pt by 6% and 25%, and H beside Ag didn't converge on it, so a defect with a deep level and a soft bond can be much further off. Harder PAW files at 950 eV changed 115 defects' modes by 0.5% on average and 7% at most. Moving every atom changed three defects' by at most 0.2%. A mode near a band's edge can count as local in one cell and not in another, and one can be missed if it's weakly localised, above all in a gap, or if it lies mostly on a displaced neighbour. Under 1,000 cm⁻¹ HSE06's values, which come from its forces, are now and then rough. ", "definitions": "A local mode here lies outside the perfect crystal's phonon bands (over 1% above their top, or in a gap and 2.5% clear of them), and has at least 30% of its kinetic energy on the light atoms and their neighbours. The defect's other atoms may have modes of their own, which are given apart, and only where they were calculated and lie over 2% above the bands. The point group is that of the atoms within about 3 Å of the defect, to 0.05 Å. Modes that it makes degenerate are given as one, at their mean, since the cell's shape and its k-points can split them, and can lower the point group too. Wavenumbers are harmonic unless they're called anharmonic, and are for each element's commonest isotope. Whether a mode shows in infrared absorption or Raman scattering isn't calculated. A light atom's force constants and own wavenumbers are with every other atom held, along its three principal axes, and aren't lines of a spectrum. Its quartiles are those of the wavenumbers among which its kinetic energy along that axis is shared once all atoms move. Inside the host's bands these are rough, since they rest mostly on the perfect crystal's force constants, and are no sharp lines. A small v is a vacancy.", "notes": ["PBEsol has no values, as by our test it relaxed to another structure, or put the unpaired electrons elsewhere."], "structure_in_r²SCAN": {"shape": "One Ag lies on a 4-fold site of Si, with 1 H at 1.76 Å and 4 Si at 2.36 to 2.77 Å. One H lies between the sites, with 1 Si at 1.55 Å and 1 Ag at 1.76 Å. Those two atoms are 1.76 Å apart.", "point_group": "Cs", "atoms_Å": {"H#1": "0.000 0.000 0.000", "Si#2": "-0.431 -0.436 -1.421", "Ag#3": "1.245 1.240 0.014"}, "largest_force_left_eV/Å": 0.01}, "electrons_in_r²SCAN": {"net_spin_μB": 1, "moments_in_the_atoms'_spheres_μB": {"Ag#3": 0.06}, "least_gap_within_one_spin_at_the_k_point_eV": 0.39, "energies_of_other_net_spins_above_it_unrelaxed_with_64_sites_and_one_k_point_eV": {"3 μB": 0.85}}, "top_of_the_host's_phonon_bands_in_r²SCAN": "519 cm⁻¹, from the force constants of a perfect cell of 216 sites.", "local_modes": [{"r²SCAN_wavenumber_cm⁻¹": 1766, "degeneracy": 1, "lies": "240% above the host's phonon bands", "motion": "It mainly stretches Si#2–H#1.", "shares_of_its_kinetic_energy": {"H#1": 0.97, "Si#2": 0.03}, "moves_for_a_longest_of_1": {"H#1": "0.48 0.48 0.73"}, "changes_of_bonds_with_those_moves": {"H#1–Si#2": 0.98, "H#1–Ag#3": -0.69}, "direction_of_H#1's_move": "12° from a ⟨111⟩ direction", "isotopes_in_r²SCAN": [{"change": "D in place of H at H#1", "wavenumber_cm⁻¹": 1267, "shift_cm⁻¹": -498.6, "ratio_of_H's_to_D's": 1.394}, {"change": "³⁰Si in place of ²⁸Si at Si#2", "wavenumber_cm⁻¹": 1764, "shift_cm⁻¹": -1.6}], "anharmonic_in_r²SCAN": {"fundamental_cm⁻¹": "not given, as the stretch pulls on the neighbours too hard for one coordinate to describe it, which makes its harmonic value rough too", "change_in_Si#2–H#1_in_Å_and_energy_in_eV": ["-0.337 1.218", "-0.168 0.230", "0.000 0.000", "0.168 0.140", "0.337 0.455", "0.505 0.858"]}, "by_method_with_64_sites_and_one_k_point_cm⁻¹": {"r²SCAN": 1841, "HSE06": 1894, "RPBE": 1695}, "methods'_range_as_%_of_their_mean": 11.0}, {"r²SCAN_wavenumber_cm⁻¹": 1209, "degeneracy": 1, "lies": "133% above the host's phonon bands", "shares_of_its_kinetic_energy": {"H#1": 0.97, "Si#2": 0.02}, "moves_for_a_longest_of_1": {"H#1": "-0.53 -0.53 0.66"}, "changes_of_bonds_with_those_moves": {"H#1–Si#2": 0.34, "H#1–Ag#3": 0.75}, "direction_of_H#1's_move": "6° from a ⟨111⟩ direction", "isotopes_in_r²SCAN": [{"change": "D in place of H at H#1", "wavenumber_cm⁻¹": 868, "shift_cm⁻¹": -340.9, "ratio_of_H's_to_D's": 1.392}, {"change": "³⁰Si in place of ²⁸Si at Si#2", "wavenumber_cm⁻¹": 1208, "shift_cm⁻¹": -0.9}], "by_method_with_64_sites_and_one_k_point_cm⁻¹": {"r²SCAN": 1173, "HSE06": 1166, "RPBE": 1185}, "methods'_range_as_%_of_their_mean": 1.6}], "light_atoms_in_r²SCAN": [{"atom": "H#1", "neighbours_Å": {"Si#2": 1.548, "Ag#3": 1.758}, "angle_between_them_°": 114, "principal_axes": [{"axis": "0.49 0.49 0.72", "force_constant_eV/Å²": 11.2, "own_wavenumber_cm⁻¹": 1742, "quartiles_cm⁻¹": [1770, 1770, 1770]}, {"axis": "0.51 0.51 -0.69", "force_constant_eV/Å²": 5.26, "own_wavenumber_cm⁻¹": 1191, "quartiles_cm⁻¹": [1210, 1210, 1210]}, {"axis": "0.71 -0.70 0.00", "force_constant_eV/Å²": 0.37, "own_wavenumber_cm⁻¹": 315, "quartiles_cm⁻¹": [280, 310, 350]}], "harmonic_zero_point_energy_saved_by_D_meV": 58}], "bonds_by_method_with_64_sites_and_one_k_point_Å": {"H#1–Si#2": {"r²SCAN": 1.533, "HSE06": 1.529, "RPBE": 1.559}}, "host_crystal": {"primitive_cell_Å": ["0.0000 2.7221 -2.7221", "-2.7221 -2.7221 0.0000", "0.0000 2.7221 2.7221"], "supercell_matrices": {"216 sites": [[-3, -6, -3], [-3, 0, 3], [-3, 0, -3]], "64 sites": [[-2, -4, -2], [-2, 0, 2], [-2, 0, -2]]}}, "run_times": ["r²SCAN relaxation, force constants and local modes, in VASP, in the main cell (217 atoms): 10,156 s on 32 vCPUs (AMD EPYC).", "r²SCAN relaxation and displacements, in VASP, in the small cell (65 atoms): 623 s on 16 vCPUs (Intel Xeon).", "HSE06 relaxation and displacements, in VASP, in the small cell (65 atoms): 1,362 s on 32 vCPUs (AMD EPYC).", "PBEsol relaxation and displacements, in VASP, in the small cell (65 atoms): 369 s on 16 vCPUs (AMD EPYC).", "RPBE relaxation and displacements, in VASP, in the small cell (65 atoms): 418 s on 16 vCPUs (Intel Xeon).", "r²SCAN single point at another spin, in VASP, in the small cell (65 atoms): 56 s on 16 vCPUs (AMD EPYC)."]}